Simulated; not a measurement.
{"series": "Wet etching by HF₂⁻, with 4 further water molecules: Ge(GeH₃)–GeH₃, with H or OH on the centre", "what_changes": "the number of OH groups on the centre", "about": "These values are gathered from the members' own records, and the series may have further members that aren't given here. A pair of members is compared in the methods that have both. The methods disagree on it if two put it in opposite orders, each by more than any stated margin, and it's otherwise too close to tell if one is within that margin. Signs are counted likewise. A percentage is null where the mean size is within the margin. Agreement between methods doesn't show that they're right.", "quantities": [{"quantity": "the free-energy barrier at 25 °C, in kJ/mol, as the largest rise from the separate reactants, their complex or an intermediate", "methods_and_checks": ["Each cluster is a free molecule, whose name gives the bond that breaks after a dash, or as atoms 1 and 2 of its SMILES, and one step's rate isn't a film's etch rate. The functionals' values are def2-TZVPD single points by PySCF 2.15.1, in SMD water unless another continuum is named, on B3LYP-D4's structures, which a learned potential proposed, and with B3LYP-D4's vibrations. Any CCSD(T) is Psi4 1.11's DLPNO, with MP2's correction to the basis limit and ωB97M-V's solvation. The separate reactants are the cluster alone, and the etchant with its waters, each at 1 mol/L but for water, which is pure. Every method's barrier is along the path whose top is the lowest found by ωB97M-V, though it may start from a minimum beside that path, and every method's highest free energy is on that same path, which needn't be the lowest by the other methods. These calculations missed their check against measurements. ωB97M-V's barriers are 13 kJ/mol (17%) off on average for molecules in water, and order 49 of 53 clearly different pairs rightly, but its differences are about as far off as the measured ones are large. Against films' etch rates it's 27 kJ/mol (30%) off for Si, Ge and their compounds, and 44 (54%) too low for metals' oxides. It orders only 24 of 35 clear pairs of films rightly, and wrongly makes nitride faster than silica in dilute HF, and Ge slower than Si in H₂O₂."], "members": [{"member": "GeH₂(GeH₃)–GeH₃", "note": "Direct. Its record lists a doubt.", "ωB97M-V": 151.1, "PBE0-D3(BJ)": 154.0, "r²SCAN-D4": 148.2, "LC-ωPBE-D3(BJ)": 170.5, "ωB97M-V in C-PCM": 147.6}, {"member": "Ge(GeH₃)(OH)₂–GeH₃", "note": "Associative.", "ωB97M-V": 126.2, "PBE0-D3(BJ)": 119.3, "r²SCAN-D4": 106.7, "LC-ωPBE-D3(BJ)": 137.9, "ωB97M-V in C-PCM": 115.5}], "agreement": {"margin": 4.0, "all methods": {"on_each_member's_sign": {"agree": 2, "disagree": 0}, "on_each_pair's_order": {"agree": 1, "disagree": 0}}, "PBE0-D3(BJ) against ωB97M-V": {"on_each_member's_sign": {"agree": 2, "disagree": 0}, "on_each_pair's_order": {"agree": 1, "disagree": 0}, "mean_difference": -2.0, "mean_absolute_difference_as_percent_of_the_mean_size": 3.5, "mean_absolute_difference_in_changes_between_members_as_percent_of_their_mean_size": 39.4}, "r²SCAN-D4 against ωB97M-V": {"on_each_member's_sign": {"agree": 2, "disagree": 0}, "on_each_pair's_order": {"agree": 1, "disagree": 0}, "mean_difference": -11.2, "mean_absolute_difference_as_percent_of_the_mean_size": 8.1, "mean_absolute_difference_in_changes_between_members_as_percent_of_their_mean_size": 66.7}, "LC-ωPBE-D3(BJ) against ωB97M-V": {"on_each_member's_sign": {"agree": 2, "disagree": 0}, "on_each_pair's_order": {"agree": 1, "disagree": 0}, "mean_difference": 15.6, "mean_absolute_difference_as_percent_of_the_mean_size": 11.2, "mean_absolute_difference_in_changes_between_members_as_percent_of_their_mean_size": 30.9}, "ωB97M-V in C-PCM against ωB97M-V": {"on_each_member's_sign": {"agree": 2, "disagree": 0}, "on_each_pair's_order": {"agree": 1, "disagree": 0}, "mean_difference": -7.1, "mean_absolute_difference_as_percent_of_the_mean_size": 5.1, "mean_absolute_difference_in_changes_between_members_as_percent_of_their_mean_size": 28.9}}}, {"quantity": "the path's highest free energy above the separate reactants at 25 °C, in kJ/mol", "methods_and_checks": ["Each cluster is a free molecule, whose name gives the bond that breaks after a dash, or as atoms 1 and 2 of its SMILES, and one step's rate isn't a film's etch rate. The functionals' values are def2-TZVPD single points by PySCF 2.15.1, in SMD water unless another continuum is named, on B3LYP-D4's structures, which a learned potential proposed, and with B3LYP-D4's vibrations. Any CCSD(T) is Psi4 1.11's DLPNO, with MP2's correction to the basis limit and ωB97M-V's solvation. The separate reactants are the cluster alone, and the etchant with its waters, each at 1 mol/L but for water, which is pure. Every method's barrier is along the path whose top is the lowest found by ωB97M-V, though it may start from a minimum beside that path, and every method's highest free energy is on that same path, which needn't be the lowest by the other methods. These calculations missed their check against measurements. ωB97M-V's barriers are 13 kJ/mol (17%) off on average for molecules in water, and order 49 of 53 clearly different pairs rightly, but its differences are about as far off as the measured ones are large. Against films' etch rates it's 27 kJ/mol (30%) off for Si, Ge and their compounds, and 44 (54%) too low for metals' oxides. It orders only 24 of 35 clear pairs of films rightly, and wrongly makes nitride faster than silica in dilute HF, and Ge slower than Si in H₂O₂."], "members": [{"member": "GeH₂(GeH₃)–GeH₃", "ωB97M-V": 151.1, "PBE0-D3(BJ)": 154.0, "r²SCAN-D4": 148.2, "LC-ωPBE-D3(BJ)": 170.5, "ωB97M-V in C-PCM": 147.6}, {"member": "Ge(GeH₃)(OH)₂–GeH₃", "ωB97M-V": 126.2, "PBE0-D3(BJ)": 119.3, "r²SCAN-D4": 106.7, "LC-ωPBE-D3(BJ)": 137.9, "ωB97M-V in C-PCM": 115.5}], "agreement": {"margin": 4.0, "all methods": {"on_each_member's_sign": {"agree": 2, "disagree": 0}, "on_each_pair's_order": {"agree": 1, "disagree": 0}}, "PBE0-D3(BJ) against ωB97M-V": {"on_each_member's_sign": {"agree": 2, "disagree": 0}, "on_each_pair's_order": {"agree": 1, "disagree": 0}, "mean_difference": -2.0, "mean_absolute_difference_as_percent_of_the_mean_size": 3.5, "mean_absolute_difference_in_changes_between_members_as_percent_of_their_mean_size": 39.4}, "r²SCAN-D4 against ωB97M-V": {"on_each_member's_sign": {"agree": 2, "disagree": 0}, "on_each_pair's_order": {"agree": 1, "disagree": 0}, "mean_difference": -11.2, "mean_absolute_difference_as_percent_of_the_mean_size": 8.1, "mean_absolute_difference_in_changes_between_members_as_percent_of_their_mean_size": 66.7}, "LC-ωPBE-D3(BJ) against ωB97M-V": {"on_each_member's_sign": {"agree": 2, "disagree": 0}, "on_each_pair's_order": {"agree": 1, "disagree": 0}, "mean_difference": 15.6, "mean_absolute_difference_as_percent_of_the_mean_size": 11.2, "mean_absolute_difference_in_changes_between_members_as_percent_of_their_mean_size": 30.9}, "ωB97M-V in C-PCM against ωB97M-V": {"on_each_member's_sign": {"agree": 2, "disagree": 0}, "on_each_pair's_order": {"agree": 1, "disagree": 0}, "mean_difference": -7.1, "mean_absolute_difference_as_percent_of_the_mean_size": 5.1, "mean_absolute_difference_in_changes_between_members_as_percent_of_their_mean_size": 28.9}}}]}